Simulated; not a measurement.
{"property": "segregation of a dopant, solute or vacancy to a planar fault", "host": "GaAs", "host_structure": "zinc-blende", "fault": "coherent twin boundary on (1 1 1)", "guest": "Ti on a site of Ga, at a charge of +1", "series": ["Guests on sites of Ga at the coherent twin boundary on (1 1 1) in zinc-blende GaAs"], "definition": "A segregation energy is that of the cell with the guest at a site, less that with it at the reference, 7.8 Å from the fault's middle. A negative one means that the fault binds the guest. The twin is a rotated one, which keeps the crystal's polarity. The cell has a uniform background of opposite charge, and no free carriers. The record is for this charge alone, which needn't be the stable one. The fault is polar: in r²SCAN an electron's potential energy steps by +0.001 eV across it, as the height rises towards the cation face. So a positive guest lies 0.001 eV higher anywhere below the fault, until free carriers screen the step. Its energies are shifted to count from the crystal on the other side, with the repeated cell's own field taken out. Every method takes r²SCAN's step, so they agree more than they otherwise would. ", "method": "r²SCAN in VASP 6.6.1, with plane waves and PAW, in a fixed periodic cell of 240 sites, in which the faults lie 16 Å apart and the guest 13.9 Å from its images. The learned potential PET-MAD, which knows no charge, relaxed 20 starts, with the guest or its neighbours pushed off each site. r²SCAN relaxed every atom, from each ideal site, shaken and without symmetry. It took the PAW files As, Ga and Ti_sv, and our own optimiser moved the atoms. Any Bader charges are critic2's, on VASP's grid, and any moments are within the PAW spheres. The plane waves had a cutoff of 350 eV, with Gaussian smearing of 0.01 eV, and energies are taken to zero width. The k-mesh was 2×2×1, shifted off Γ. Each final structure was run with and without spin, unless it had closed shells and a gap of over 0.4 eV, and the lower state kept. HSE06 and PBEsol repeated the main sites as single points on r²SCAN's structures, at 350 and 350 eV. The structures were scaled by 1.002 for PBEsol, which brings the pure host to that functional's own volume. HSE06 began from r²SCAN's spin, at the one k-point (¼, ¼, ¼) and with a coarser grid for the orbitals, and its energies add r²SCAN's change from those to its own mesh and grid. There is no spin–orbit coupling, and no vibration or temperature. Neighbours are listed out to 3.00 Å, or to 1.22 times the nearest one's distance if that is more. The clean fault's and the perfect crystal's values are from smaller cells, with their own meshes and cutoffs. VASP's warning BRMIX is harmless where it comes from starting a charged cell with neutral atoms' densities.", "known_errors": "No segregation energy has been checked against a measurement. Wider or longer cells moved ten guests' energies by 0.003 eV (3%) on average, and at most by 0.019. A search with about three times the starts, and harder shakes, changed one of 32 cases drawn at random by over 0.01 eV: an interstitial H, by 0.08. None of those guests had a lone pair. Any checks and tests that are quoted were made in another program, our DFT code, on like cells. On 33 cases in semiconductors, the two programs' segregation energies differed on average by 0.005 eV (2%) in r²SCAN and 0.004 (2%) in HSE06, and at most by 0.04 of 1.5 eV.", "segregation_energy_on_the_site_nearest_the_fault's_middle_eV": {"r2SCAN": -0.069, "HSE06": -0.062, "PBEsol": -0.08}, "agreement": "The methods agree on the sign. They span 0.018, or 26% of their mean size.", "sites": [{"height_ang": -1.23, "segregation_energy_eV": {"r2SCAN": -0.069, "HSE06": -0.062, "PBEsol": -0.08}, "r2SCAN": {"without_the_guest": {"stacking": "hexagonal", "neighbours_ang": "3 As at 2.458, 1 As at 2.469"}, "neighbours_ang": "1 As at 2.468, 3 As at 2.480", "move_off_the_site_ang": 0.02, "bader_charge_e": 1.5, "gap_on_a_mesh_that_misses_the_band_edges_eV": 0.75}}, {"height_ang": 2.05, "segregation_energy_eV": {"r2SCAN": -0.044, "HSE06": -0.038, "PBEsol": -0.048}, "r2SCAN": {"without_the_guest": {"stacking": "cubic", "neighbours_ang": "4 As at 2.455"}, "neighbours_ang": "4 As at 2.479", "move_off_the_site_ang": 0.04, "bader_charge_e": 1.5, "gap_on_a_mesh_that_misses_the_band_edges_eV": 0.69}}, {"height_ang": -4.51, "segregation_energy_eV": {"r2SCAN": -0.01}, "r2SCAN": {"without_the_guest": {"stacking": "cubic", "neighbours_ang": "4 As at 2.456"}, "neighbours_ang": "1 As at 2.471, 3 As at 2.477", "move_off_the_site_ang": 0.01, "bader_charge_e": 1.5, "gap_on_a_mesh_that_misses_the_band_edges_eV": 0.71}}, {"height_ang": 5.33, "segregation_energy_eV": {"r2SCAN": 0.005}, "r2SCAN": {"without_the_guest": {"stacking": "cubic", "neighbours_ang": "4 As at 2.456"}, "neighbours_ang": "4 As at 2.478", "move_off_the_site_ang": 0.0, "bader_charge_e": 1.5, "gap_on_a_mesh_that_misses_the_band_edges_eV": 0.7}}, {"height_ang": -7.79, "role": "the reference", "stands_at_eV": 0.001, "r2SCAN": {"without_the_guest": {"stacking": "cubic", "neighbours_ang": "4 As at 2.456"}, "neighbours_ang": "4 As at 2.477", "move_off_the_site_ang": 0.0, "bader_charge_e": 1.5, "gap_on_a_mesh_that_misses_the_band_edges_eV": 0.71}}], "clean_fault_r2SCAN": {"energy_mJ_per_m2": 24.1, "expansion_along_the_normal_ang": 0.014, "volume_for_each_site_ang3": 22.83}, "perfect_crystal_r2SCAN": {"space_group": "F-43m (216)", "unstrained_cell_to_which_the_indices_refer": {"a_ang": 5.672, "b_ang": 5.672, "c_ang": 5.672, "alpha": 90.0, "beta": 90.0, "gamma": 90.0}, "bulk_modulus_at_fixed_shape_and_sites_GPa": 74, "unstrained_gap_on_its_own_denser_mesh_eV": 0.98}, "structures_r2SCAN": {"about": "The atoms are those nearest the guest, in Å from it, with z along the fault's normal.", "cell_ang": [[12.032, -6.947, 0.0], [0.0, 13.893, 0.0], [0.0, 0.0, 32.775]], "at_a_height_of_-1.23_ang": ["Ti 0.000 0.000 0.000", "As -0.003 -0.001 2.468", "As 2.018 1.166 -0.847", "As -0.002 -2.331 -0.847", "As -2.020 1.164 -0.847", "Ga 2.004 3.507 0.000", "Ga 4.039 -0.017 0.000", "Ga 2.032 -3.491 -0.001", "Ga -2.008 3.506 -0.001", "Ga -2.036 -3.491 0.000", "Ga -4.042 -0.017 -0.001", "Ga 2.035 1.175 3.296", "Ga -0.003 -2.353 3.295", "Ga -2.040 1.176 3.295", "Ga 2.005 1.158 -3.335", "Ga -0.002 -2.318 -3.335", "Ga -2.009 1.158 -3.335"], "at_the_reference": ["Ti 0.000 0.000 0.000", "As 0.001 0.000 2.476", "As -2.022 1.168 -0.826", "As 2.023 1.169 -0.827", "As 0.000 -2.336 -0.827", "Ga 4.041 -0.017 0.016", "Ga -2.036 -3.491 0.016", "Ga 2.036 -3.491 0.016", "Ga -4.041 -0.018 0.016", "Ga -2.005 3.509 0.016", "Ga 2.006 3.509 0.016", "Ga 2.006 1.160 -3.317", "Ga 0.000 -2.316 -3.317", "Ga -2.007 1.160 -3.317", "Ga -2.034 -1.176 3.296", "Ga 0.001 2.350 3.296", "Ga 2.037 -1.175 3.296"]}, "run_times": ["r²SCAN relaxation of the perfect crystal, in VASP (2 atoms): 119 s on 16 vCPUs (AMD EPYC).", "r²SCAN relaxation of a fault, with single points of it and of the perfect crystal, in VASP, 2 runs (20 to 44 atoms): 1,407 to 1,869 s each on 32 vCPUs (AMD EPYC).", "a search of a guest's sites and forms on the learned potential PET-MAD (240 atoms): 91 s on 16 vCPUs (AMD EPYC).", "r²SCAN runs of the wide cell without a guest, in VASP, 2 runs (240 atoms): 657 to 3,618 s each on 32 vCPUs (AMD EPYC, Intel Xeon).", "r²SCAN relaxation and single point of a guest at one site, in VASP, 5 runs (240 atoms): 3,459 to 6,124 s each on 32 vCPUs (AMD EPYC).", "HSE06 single points on r²SCAN's structures, in VASP, 3 runs (240 atoms): 4,622 to 6,527 s each on 32 vCPUs (AMD EPYC, Intel Xeon).", "PBEsol search for the perfect crystal's volume, in VASP (2 atoms): 22 s on 16 vCPUs (Intel Xeon).", "PBEsol single points on r²SCAN's structures, in VASP, 3 runs (240 atoms): 550 to 929 s each on 32 vCPUs (AMD EPYC)."]}